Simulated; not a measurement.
{"film": "amorphous In–Zn oxide (In:Zn = 1:1)", "defect": "two H in an oxygen vacancy", "series": "Pairs of H in oxygen vacancies in amorphous In–Zn oxide (In:Zn = 1:1), from site to site", "method": "Plane-wave PAW DFT in our DFT code, at the one k-point (¼, ¼, ¼) and at the film's own fixed lattice. r²SCAN found the structures, with the middle of a smooth cutoff at 330 eV in the searches and then at 540 eV. HSE06, DD-PBE0 and HISS are single points at those structures, at 510 eV. DD-PBE0 has 1/ε∞ = 0.248 of exact exchange, by the film's calculated ε∞, and HISS is a double range-separated hybrid. An even number of electrons was relaxed without spin, and then tested for a lower magnetic state in r²SCAN, but in the hybrids only at saddles with a narrow gap. \"HSE06, relaxed\" is no single point, but has each structure converged again in HSE06. At each charge DFT relaxed starting structures about the site, and for a full shell that stayed there a learned potential proposed more. The lowest form at the site was taken, which needn't be the lowest in the cell. Where hops were searched, it then settled, step by step, into any lower minimum that it reaches with its electrons kept, either over less than 0.2 eV or, if that minimum is no hop away, by a way no higher than its lowest hop. Values are for the settled form unless they say otherwise. At charge 0 only forms with both H on metals were searched, and others may lie lower. At +2, which was searched less widely, the pair is H₂, or one H on metal with a hydroxyl near it. A hop moves an O or H by over 1.5 Å to another site, or changes what an H is bonded to. It keeps any trapped electrons at every minimum and saddle on its way, and in r²SCAN has a barrier back of at least 0.15 eV. Its barrier is r²SCAN's highest saddle over the start, with no zero-point energy or correction for images. Where it has several, those within 0.1 eV of that one were tested too, and some lower ones, as where its prefactor is large. Its rate adds the waiting time over any of them that lengthens the wait by a quarter or more in some method. An untested one may still be the slowest. A rate is along that one way, and counts no time in any minimum but the start. A hop's end may fall further. A single hop may be undone, so these aren't the activation energies of diffusion. Climbing-image nudged elastic bands (NEBs) ran towards the likeliest neighbouring minima. A saddle was sought at each hump, and any that converged was relaxed down both sides, until saddles, or NEBs with no hump, joined the two ends, or a few rounds had run. The lowest hops found are given, with each sort of end in turn. Rates are from harmonic transition-state theory with quantum modes and no thermal expansion, times Skodje and Truhlar's tunnelling factor for a parabolic barrier. A prefactor is one saddle's rate divided by exp(−barrier/kT), so it includes the zero-point energy, which the barrier leaves out. Every method's rate has r²SCAN's prefactor, in which any other mode within 15 cm⁻¹ of zero counts as 15. The modes are the whole cell's, at the lower cutoff. Structures and charges are r²SCAN's. In, Ga and Zn count as bonded to O within 2.65, 2.35 and 2.5 Å, and to H within 2.45, 2.2 and 2.25. A bond to O is broken or made if it passes that by 0.15 Å on both sides. Coordinates are in Å from the O, the vacant site, the H or the middle of two H.", "film's_making": "The film is modelled by 7 cubic, periodic and stoichiometric cells of 162 atoms, with no surface and no hydrogen of their own. A learned potential cooled each from a melt, at 10 K/ps from 1,900 to 700 K, at no pressure. 5 more of this film's cells were dropped for beginning to crystallise. r²SCAN relaxed the cells to zero pressure, though a cube keeps a shear stress of about 1 GPa, and aged them: it put a vacancy (neutral, and +2) or a proton at each O, or a hydride beside each metal atom, relaxed, undid that and relaxed again, and kept any form that was over 0.04 eV lower with no O–O or metal–metal bond. A wider search can still find lower ones. A sputtered or ALD film isn't made so, and its structure may differ.", "known_errors": "At 34 sites r²SCAN's search was repeated with twice the effort and another seed. Of their 50 lowest barriers, 37 stayed within 0.05 eV. The rest moved by a median of 24%, and three several-fold, mostly as the defect began in another form. At the full cutoff and with opposite finite differences, 12 hops' r²SCAN prefactors moved by 0.08 of a decade (root mean square; 20%), but the harmonic approximation itself wasn't tested. Converged again in cells eight times as large, in r²SCAN at the lower cutoff, 61 barriers moved by 0.10 eV (root mean square; 12% of their mean), and most where the defect rearranges the film widely. Nine more had saddles whose filled level lay over r²SCAN's conduction edge or within 0.3 eV of it, and at least four of those ionised. Even with their electrons kept at the defect, the nine fell by 25% on average (17% in HSE06 at those structures), and two by over 75%. At the same structures, 31 r²SCAN barriers differed in VASP by 0.05 eV (root mean square; 6%). Against the RPA at the same structures, 36 barriers of defects with H were on average 12% lower in r²SCAN, and 7 to 8% in HSE06 and DD-PBE0, while HISS's scattered by 12%. For 24 of bare vacancies, the root mean square difference was 5% in HSE06 and DD-PBE0, 10% in r²SCAN and 14% in HISS.", "lab_check": "We found no measured barrier or rate that is known to be this defect's, so these values are unchecked. Models of films' anneals and transistors' drift that were built on like calculations have missed their tests against measurements.", "cell": {"atoms": "In36 Zn36 O90", "side_Å": 12.79, "film's_density_g/cm³": 6.32}, "site": "cell 5, site 97 (In2Zn2), an O that was chosen at random, apart from its cell's others", "charges": [{"charge": "0", "start": {"vacant_O_site_in_the_perfect_film": {"its_metals_(and_how_many_O_each_has)": "Zn at 1.96 Å (4 O), In at 2.09 Å (4 O), In at 2.14 Å (6 O), Zn at 2.22 Å (5 O)", "Bader_charge_e": -1.29, "electron's_potential_energy_over_the_mean_at_O_eV": 0.11}, "hydrogen_is": "two H on metals", "hydrogen": [{"nearest_O_Å": 2.517, "its_metals": "In at 1.89 Å (4 O), In at 2.07 Å (6 O)", "other_H_Å": 2.34, "Bader_charge_e": -0.48}, {"nearest_O_Å": 2.634, "its_metals": "Zn at 1.62 Å (3 O), In at 2.12 Å (5 O), Zn at 2.21 Å (4 O)", "other_H_Å": 2.34, "Bader_charge_e": -0.46}]}, "search": "31 relaxations at neighbouring places, 17 NEBs and 17 saddles", "ionising": "It can give electrons to the conduction band, as it becomes one H on metal and a hydroxyl. In r²SCAN the lowest such way found has its top 0.99 eV over the start. That is only an upper bound, and has no rate, since the band lies well over its true edge at this k-point.", "hops": [{"hop": "H moves among the metals", "saddles_on_the_way": 1, "H_moves_Å": [3.75, 0.33], "film's_change": {"furthest_move": "O by 0.97 Å", "move_over_0.5_Å": "2 O and 1 In", "bonds_broken": "1 In–O and 1 Zn–O", "bonds_made": "1 In–O and 2 Zn–O"}, "saddle": {"its_unstable_mode_moves_most": "H", "hydrogen": [{"nearest_O_Å": 2.329, "its_metals": "In at 1.91 Å (5 O), In at 2.17 Å (4 O)", "other_H_Å": 3.965, "Bader_charge_e": -0.45}, {"nearest_O_Å": 2.723, "its_metals": "Zn at 1.70 Å (3 O), In at 2.07 Å (5 O)", "other_H_Å": 3.965, "Bader_charge_e": -0.47}], "atoms_within_3.5_Å_of_the_moving_H_xyz": "H 0.00 0.00 0.00; In -0.25 1.10 1.54; In -0.22 -1.03 -1.90; O 0.87 0.72 -2.04; O -0.47 -1.05 2.04; Zn 1.09 -1.80 1.09; O 1.56 -1.73 -0.81; Zn 2.38 0.21 -0.67; O -0.98 2.32 -0.17; O -1.80 -2.08 -1.08; O 2.22 2.11 0.27; In 0.86 2.74 -1.31; In -1.63 -2.55 1.07; O 1.39 1.03 2.93", "imaginary_wavenumber_cm⁻¹": 255}, "end": {"hydrogen_is": "two H on metals", "hydrogen": [{"nearest_O_Å": 2.461, "its_metals": "Zn at 1.75 Å (4 O), In at 1.97 Å (5 O), Zn at 2.05 Å (4 O)", "other_H_Å": 5.012, "Bader_charge_e": -0.48}, {"nearest_O_Å": 2.722, "its_metals": "Zn at 1.71 Å (3 O), In at 2.06 Å (5 O)", "other_H_Å": 5.012, "Bader_charge_e": -0.47}]}, "end_over_the_start_eV": {"r²SCAN": 0.38, "HSE06": 0.43, "DD-PBE0": 0.43, "HISS": 0.62}, "barrier_eV": {"r²SCAN": 0.89, "HSE06": 0.9, "DD-PBE0": 0.9, "HISS": 1.05}, "barrier's_range_across_methods": {"eV": 0.17, "percent_of_their_mean": 18}, "zero-point_change_eV": -0.07, "rates": {"100 °C": {"prefactor_THz": 240.0, "log10_of_the_rate_per_second": {"r²SCAN": 2.4, "HSE06": 2.3, "DD-PBE0": 2.2, "HISS": 0.2}, "range_in_decades": 2.3, "H's_rate_over_D's": 1.6}, "250 °C": {"prefactor_THz": 170.0, "log10_of_the_rate_per_second": {"r²SCAN": 5.7, "HSE06": 5.6, "DD-PBE0": 5.6, "HISS": 4.1}, "range_in_decades": 1.6, "H's_rate_over_D's": 1.4}, "400 °C": {"prefactor_THz": 140.0, "log10_of_the_rate_per_second": {"r²SCAN": 7.5, "HSE06": 7.4, "DD-PBE0": 7.4, "HISS": 6.3}, "range_in_decades": 1.2, "H's_rate_over_D's": 1.4}}}, {"hop": "H moves among the metals", "saddles_on_the_way": 1, "H_moves_Å": [0.95, 3.22], "film's_change": {"furthest_move": "O by 1.10 Å", "move_over_0.5_Å": "3 O", "bonds_broken": "1 In–O and 1 Zn–O", "bonds_made": "2 In–O and 2 Zn–O"}, "saddle": {"its_unstable_mode_moves_most": "H", "hydrogen": [{"nearest_O_Å": 2.606, "its_metals": "In at 1.96 Å (5 O), In at 1.99 Å (5 O)", "other_H_Å": 3.415, "Bader_charge_e": -0.48}, {"nearest_O_Å": 2.101, "its_metals": "Zn at 1.54 Å (3 O), Zn at 1.87 Å (4 O), In at 2.16 Å (5 O)", "other_H_Å": 3.415, "Bader_charge_e": -0.43}], "atoms_within_3.5_Å_of_the_moving_H_xyz": "H 0.00 0.00 0.00; Zn 1.42 -0.06 0.59; Zn -1.32 -1.32 -0.11; O -1.44 0.12 -1.52; In -1.40 1.65 -0.07; O -1.96 0.11 1.43; Zn 1.23 1.67 -1.74; O 1.20 0.69 2.34; O 2.27 -1.71 0.17; O 1.41 -0.17 -2.52; O 2.74 1.09 -0.50; O -0.72 -3.06 -0.83; O -0.33 2.86 -1.60; In -0.64 -0.21 3.23; O -0.53 3.16 1.13; H 0.01 -2.03 2.75; In -0.49 -0.29 -3.37", "imaginary_wavenumber_cm⁻¹": 158}, "end": {"hydrogen_is": "two H on metals", "hydrogen": [{"nearest_O_Å": 2.607, "its_metals": "In at 1.95 Å (5 O), In at 1.99 Å (5 O)", "other_H_Å": 4.434, "Bader_charge_e": -0.48}, {"nearest_O_Å": 2.447, "its_metals": "Zn at 1.60 Å (3 O), Zn at 1.79 Å (4 O), In at 1.93 Å (5 O)", "other_H_Å": 4.434, "Bader_charge_e": -0.46}]}, "end_over_the_start_eV": {"r²SCAN": 0.58, "HSE06": 0.76, "DD-PBE0": 0.76, "HISS": 0.95}, "barrier_eV": {"r²SCAN": 0.9, "HSE06": 1.07, "DD-PBE0": 1.07, "HISS": 1.29}, "barrier's_range_across_methods": {"eV": 0.39, "percent_of_their_mean": 36}, "zero-point_change_eV": -0.06, "rates": {"100 °C": {"prefactor_THz": 7.3, "log10_of_the_rate_per_second": {"r²SCAN": 0.7, "HSE06": -1.6, "DD-PBE0": -1.6, "HISS": -4.6}, "range_in_decades": 5.3, "H's_rate_over_D's": 1.2}, "250 °C": {"prefactor_THz": 5.8, "log10_of_the_rate_per_second": {"r²SCAN": 4.1, "HSE06": 2.5, "DD-PBE0": 2.5, "HISS": 0.3}, "range_in_decades": 3.7, "H's_rate_over_D's": 1.1}, "400 °C": {"prefactor_THz": 5.4, "log10_of_the_rate_per_second": {"r²SCAN": 6.0, "HSE06": 4.7, "DD-PBE0": 4.7, "HISS": 3.1}, "range_in_decades": 2.9, "H's_rate_over_D's": 1.1}}}], "notes": ["At the start, relaxing in HSE06 led to another structure, with a move of 0.6 Å, so that has no value."]}], "note_on_the_runs": "A run of rough relaxations has up to four, with the time of all and the steps of the longest.", "run_times": ["rough r²SCAN relaxations of a search, in our DFT code, 8 runs (163 atoms): 315 to 579 s each on 8 vCPUs (AMD EPYC).", "rough r²SCAN bands, with their saddles and descents, in our DFT code, 17 runs (163 atoms): 125 to 2,046 s each on 8 vCPUs (AMD EPYC, Intel Xeon).", "r²SCAN saddle search and single point, in our DFT code, 3 runs (163 atoms): 291 to 417 s each on 8 vCPUs (AMD EPYC, Intel Xeon).", "single points in HSE06, DD-PBE0, HISS, with the search for lower states, in our DFT code, 4 runs (163 atoms): 36 s each on one H200.", "HSE06 saddle search and single point, in our DFT code, 2 runs (163 atoms): 26 to 35 s each on one H200.", "r²SCAN relaxation and single point, in our DFT code, 2 runs (163 atoms): 228 to 233 s each on 8 vCPUs (AMD EPYC).", "HSE06 relaxation and single point, in our DFT code, 2 runs (163 atoms): 19 to 27 s each on one H200.", "the whole cell's rough r²SCAN force constants, by finite differences, in our DFT code, 3 runs (163 atoms): 150 to 170 s each on one H200."]}